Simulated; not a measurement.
{"what": "One Ar atom of 25 eV hits a monolayer of MoS₂, along the normal, as an ion from a plasma would", "aimed_at": "point 2 of an evenly scattered sequence", "series": "Other records change one of the energy, the projectile, the angle, the aim and the surface.", "method": "Born–Oppenheimer dynamics on r²SCAN forces from plane-wave PAW DFT in VASP, at a cutoff of 400 eV, with the PAW files S_GW, Mo_sv_GW and Ar_GW, the Γ point, Gaussian smearing of 0.08 eV and no dipole correction. Our script moved the atoms by velocity Verlet, with a varying time step. The slab was relaxed in r²SCAN, to forces of 0.01 eV/Å, and starts at rest, with no thermal or zero-point motion. The Ar arrives as a neutral atom with 25 eV far from the surface, and stands for an ion that has been neutralised on its way in. Atoms over 7.1 Å to the side of the first contact have a weak friction, which takes up what would have spread sideways, unless the projectile has touched them or they're off their sites. Spin-polarised states are tried as atoms come loose. They're also tried every 70 steps while a bond is broken. If a trial's state is lower, and the atom or group that gains the moment is loose, that gets the difference back as motion, having been pulled back by too high a state. Otherwise the difference is lost. Whatever comes clear of the slab is taken out of the cell, and its energy is corrected for the rest of its way by calculating it and the slab apart. The run ends 60 fs after the last atom had 1 eV or was on its way out, or at a limit of time or steps. It goes on for up to 510 fs after the hardest collision while a halogen, or a projectile heavier than He, is driven in and most of the energy is potential, since it may then rebound. If a bond has changed, or the slab has gained or lost an atom, it's then relaxed with its back held, which is a sudden quench.", "surface": "The sheet has the bulk crystal's lattice, and hangs free. For this impact it was repeated sideways, to 2.25 times the area. The cell is Mo₃₆S₇₂, over 314 Å², and 3.1 Å thick.", "known_errors": "This is one trajectory, and no yield or mean. The first collision changes smoothly with the aim and the energy, but what leaves and what damage stays can change wholly with a shift of a few tenths of an Å, as a real surface's vibrations would bring. The surface is undamaged, where one under a plasma is soon disordered. The electrons stay in their ground state, so an ion's neutralisation energy and any heating of the electrons are left out. Along the part of its path that lies no more than 1 Å outside the slab, Lindhard and Scharff's formula puts the projectile's loss to them at 0.4 eV (2% of its energy), which is only a rough guide for so slow an atom. The usual cells' sizes and frictions were tested with the learned potential NEP89 and a ZBL repulsion, on 780 impacts of Ar at 25 to 75 eV on 13 surfaces, against cells of about 800 to 1,500 atoms, which for the amorphous ones were wider but no deeper. The projectile's fate was the same in 97%, and the energy that it kept differed by a mean 0.4% of the impact's. Where either cell lost an atom off its top, both lost as many in about 70%. The counts of broken bonds differed by 28% of their mean. The sheet has no substrate, which would stiffen it, and could catch or send back what passes through. This sort of impact hasn't been checked against measurements.", "doubts": ["Some of these results are doubtful; see the notes after them."], "depths": "Depths count down from the host's top, which is the highest atom of its own elements in the slab at rest, outside any loose molecule, and are negative above that. Bonds are judged by distance.", "first_atoms_near_the_line_of_flight_in_r²SCAN": [{"atom": "S", "depth_Å": 0.0, "off_the_line_by_Å": 0.98, "bonded_to": "3 Mo", "its_shortest_bond_Å": 2.4, "Bader_charge_e": -0.65}, {"atom": "Mo", "depth_Å": 1.56, "off_the_line_by_Å": 1.12, "bonded_to": "6 S", "its_shortest_bond_Å": 2.4, "Bader_charge_e": 1.29}, {"atom": "S", "depth_Å": 3.11, "off_the_line_by_Å": 0.98, "bonded_to": "3 Mo", "its_shortest_bond_Å": 2.4, "Bader_charge_e": -0.65}], "outcome_in_r²SCAN": "The Ar is reflected, and keeps 3.82 eV (15.3% of its energy). Nothing else leaves within 704 fs. No bond is left broken or new.", "the_trajectory_in_r²SCAN": {"fs": 704, "steps": 204, "the_projectile's_greatest_depth_Å": -0.25, "its_closest_approaches_Å": {"Mo": 2.22, "S": 1.73}, "falls_to_a_lower_electronic_state": ["0.13 eV at 207 fs"], "what_came_clear": [{"what": "Ar", "through": "the top", "clear_after_fs": 155, "kinetic_energy_far_away_eV": 3.82, "degrees_from_the_normal": 4, "turned_by_degrees": 176, "cost_of_the_rest_of_its_way_when_taken_out_eV": 0.01}], "greatest_kinetic_energy_of_one_of_the_slab's_atoms_eV": {"S": {"in_the_trajectory": 5.13, "from_a_head-on_collision_of_two_free_atoms": 24.7}, "Mo": {"in_the_trajectory": 4.57, "from_a_head-on_collision_of_two_free_atoms": 20.75}}, "where_the_energy_is_at_the_end_eV": {"the_motion_of_all_that_left": 3.82, "the_motion_of_all_that_stayed": 6.07, "potential_energy": 8.87, "taken_up_by_friction": 6.0, "lost_in_changes_of_electronic_state": 0.16, "lost_by_the_total's_error": 0.07}, "some_steps": {"columns": ["fs", "the projectile's depth, Å", "its kinetic energy, eV", "its nearest atom, Å", "the slab's kinetic energy, eV", "the potential energy, eV"], "rows": [[1.2, -3.57, 25.02, "S 3.70", 0.0, -0.02], [7.1, -2.92, 24.91, "S 3.08", 0.0, 0.09], [13.1, -2.27, 23.99, "S 2.48", 0.01, 1.02], [19.3, -1.63, 19.8, "S 1.96", 0.34, 4.88], [26.6, -1.0, 10.88, "S 1.73", 3.22, 10.95], [39.6, -0.4, 3.02, "S 2.01", 5.0, 17.08], [72.0, -0.55, 1.45, "S 2.50", 7.82, 15.84], [92.3, -1.18, 2.72, "S 2.62", 4.32, 18.1], [109.3, -1.83, 3.46, "S 2.78", 5.18, 16.46], [140.0, -3.13, 3.84, "S 3.62", 9.43, 11.73], [155.1, -3.78, 3.84, "S 4.24", 11.53, 9.57], [196.0, null, null, null, 8.72, 12.23], [703.7, null, null, null, 6.08, 8.87]]}}, "the_hardest_collision": {"about": "The step with the greatest force on the projectile, before anything had left. Its potential energy counts from the slab at rest and the projectile far away, and is a single point in each method on r²SCAN's structures.", "fs": 26.6, "depth_Å": -1.0, "nearest_atom": "S", "distance_Å": 1.73, "r²SCAN_force_eV_per_Å": 20.5, "the_projectile's_kinetic_energy_eV": 10.88, "potential_energy_eV": {"r²SCAN": 10.95, "r²SCAN+rVV10": 10.77, "PBEsol": 10.12, "RPBE": 11.36}, "the_methods'_spread": "1.24 eV, which is 5% of the impact's energy"}, "starting_structure": {"about": "36 atoms at and beneath the first contact, relaxed in r²SCAN. All places are in Cartesian Å, with x and y from the aim, and z from the host's top. The line of flight crosses x = y = 0 at z = 2.00.", "cell": [[-19.039, 0.0, 0.0], [-9.52, -16.488, 0.0], [0.0, 0.0, 17.1]], "r²SCAN_gap_on_these_k-points_eV": 1.78, "atoms": ["S 0.51 0.84 0.00", "S -1.08 -1.91 0.00", "S -2.66 0.84 0.00", "S 2.10 -1.91 0.00", "S -1.08 3.59 0.00", "S 3.68 0.84 0.00", "S 2.10 3.59 0.00", "S -4.25 -1.91 0.00", "S 0.51 -4.66 0.00", "S -2.66 -4.66 0.00", "S -4.25 3.59 0.00", "S 5.27 -1.91 0.00", "S -5.83 0.84 0.00", "S 3.68 -4.66 0.00", "Mo 0.51 -0.99 -1.56", "Mo -1.08 1.75 -1.56", "Mo 2.10 1.75 -1.56", "Mo -2.66 -0.99 -1.56", "Mo 3.68 -0.99 -1.56", "Mo -1.08 -3.74 -1.56", "Mo 2.10 -3.74 -1.56", "Mo 0.51 4.50 -1.56", "Mo -4.25 1.75 -1.56", "Mo -2.66 4.50 -1.56", "Mo 5.27 1.75 -1.56", "Mo -4.25 -3.74 -1.56", "Mo 3.68 4.50 -1.56", "S 0.51 0.84 -3.11", "S -1.08 -1.91 -3.11", "S -2.66 0.84 -3.11", "S 2.10 -1.91 -3.11", "S -1.08 3.59 -3.11", "S 3.68 0.84 -3.11", "S 2.10 3.59 -3.11", "S -4.25 -1.91 -3.11", "S 0.51 -4.66 -3.11"]}, "notes_on_the_results": {"doubts": ["The run reached its limit of time at 704 fs, so more might yet have happened."]}, "run_times": ["r²SCAN relaxation in VASP (108 atoms): 1,553 s on 32 vCPUs (AMD EPYC).", "single points of a free atom or molecule in VASP, in several spin states (r²SCAN) (1 atoms): 32 s on 16 vCPUs (AMD EPYC).", "a leg of a r²SCAN trajectory in VASP, 5 runs (109 atoms): 4,419 to 7,354 s each on 32 vCPUs (AMD EPYC, Intel Xeon).", "single points in VASP (r²SCAN, r²SCAN+rVV10, PBEsol, RPBE), 2 runs (108 to 109 atoms): 607 to 1,070 s each on 32 vCPUs (AMD EPYC, Intel Xeon).", "single points of a free atom or molecule in VASP, in several spin states (r²SCAN, r²SCAN+rVV10, PBEsol, RPBE) (1 atoms): 54 s on 16 vCPUs (AMD EPYC).", "r²SCAN single point in VASP, with Bader's charges by critic2 (108 atoms): 309 s on 32 vCPUs (AMD EPYC)."]}